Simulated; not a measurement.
{"formula": "La3ScTe6", "space_group": "Pnnm", "property": "orbital make-up of the electronic states", "method": {"name": "r²SCAN+rVV10, with Löwdin's projections of the states", "program": "our DFT code", "known_error": "In our tests on 61 crystals, our DFT code and VASP agreed within 0.05 eV on a centre and 1 point on a share nine times in ten, but another choice of orbitals often changes a share by 10 to 60% of itself, and typically moves a centre by 0.1 eV, or by 0.3 for an early metal's d and 0.7 for a metal's p."}, "notes": ["Our DFT code projects the states on free atoms' orbitals, made orthogonal by Löwdin's method, and our own script averages over energy, so counts and shares are approximate.", "A shell's centre is the mean energy of the middle 80% of its filled states, over all its element's atoms, and its marks are the means around their 10% and 90% points. Its count includes its share of the bonds, so a formally empty shell has one too.", "Energies are from the valence-band top, and states are counted down to −12 eV, or −17 for La 5d, Sc 3d, Te 5s and Te 5p. A shell may have gaps between its marks, so its centre is a mean and needn't be a level. Weight in a distant band can pull a mark far out, and the centre too.", "The shares of the highest filled and the lowest empty state are means over any states that are degenerate with them. Those within 0.3 eV can differ, since a flatter band nearby can outweigh that state.", "The rest of the states lies in shells that aren't named, such as most elements' outer s, or in no orbital, as between the atoms. Most metals' empty p shells aren't projected on, so their neighbours' counts and shares take in part of that weight.", "The d shells of La and Sc are wide enough to take in part of the neighbours' states, so their weight in the filled states can be too high.", "The f shell of La is empty in the free atom, so its count is mixed in from other states, and its weight in the filled states depends much on the projection.", "r²SCAN puts the empty f levels of La too low, so their share of the lowest empty states can be too high.", "These states are calculated without spin–orbit coupling, which would split Te 5p, and could mix or swap the make-up of the band edges.", "The remaining notes are on the crystal's structure and ground state.", "With spin–orbit coupling a gap in r²SCAN+rVV10 is usually too narrow, so it needn't be nearer the real one than the gap without."], "caution": "The crystal's structure or ground state is in some doubt; see the notes after the results.", "structure": {"cell": {"a": 15.599, "b": 18.856, "c": 4.405}, "sites": [["La", "4g", 0.2456, 0.0978, 0], ["La", "4g", 0.3216, 0.8502, 0], ["La", "4g", 0.4482, 0.2811, 0], ["Sc", "2a", 0, 0, 0], ["Sc", "2c", 0, 0.5, 0], ["Te", "4g", 0.1029, 0.2434, 0], ["Te", "4g", 0.1255, 0.8936, 0], ["Te", "4g", 0.1847, 0.4782, 0], ["Te", "4g", 0.1888, 0.7112, 0], ["Te", "4g", 0.4131, 0.5774, 0], ["Te", "4g", 0.4748, 0.1026, 0]], "relaxed_in": "r²SCAN+rVV10", "starting_structure": "a guess, made by putting other elements into another crystal's structure, and relaxing or resizing it with learned potentials"}, "values": {"filled_shells": {"La 5d": {"electrons_per_atom": 1.9, "centre_eV": null, "lower_mark_eV": null, "upper_mark_eV": -1.3}, "La 4f": {"electrons_per_atom": 0.2, "centre_eV": -1.73, "lower_mark_eV": -4.3, "upper_mark_eV": -0.7}, "Sc 3d": {"electrons_per_atom": 1.7, "centre_eV": -2.43, "lower_mark_eV": null, "upper_mark_eV": -1.3}, "Te 5s": {"electrons_per_atom": 1.7, "centre_eV": -10.82, "lower_mark_eV": -11.3, "upper_mark_eV": -10.2}, "Te 5p": {"electrons_per_atom": 4.5, "centre_eV": -2.45, "lower_mark_eV": -3.9, "upper_mark_eV": -1.1}}, "shares_within_0.3_eV_of_the_valence_band_top_percent": {"Te 5p": 83, "La 5d": 7, "La 4f": 5, "Sc 3d": 2, "Te 5s": 1, "the rest": 3}, "shares_within_0.3_eV_of_the_conduction_band_bottom_percent": {"La 5d": 61, "Sc 3d": 19, "Te 5p": 9, "La 4f": 5, "Te 5s": 1, "the rest": 6}, "shares_of_the_highest_filled_state_percent": {"Te 5p": 88, "La 4f": 5, "La 5d": 4, "Te 5s": 1, "the rest": 3}, "shares_of_the_lowest_empty_state_percent": {"La 5d": 68, "Sc 3d": 18, "Te 5p": 4, "La 4f": 2, "Te 5s": 1, "the rest": 6}}, "ground_state": {"method": "r²SCAN+rVV10", "program": "our DFT code", "energy_above_hull_meV_per_atom": 0, "magnetic_order": "none"}, "notes_on_the_results": {"notes": ["Part of La 5d lies far down, among the s bands, which pull its lower mark down to −9.2 eV, and can pull its centre too, which comes out at −3.07 eV, so neither is given as a value.", "Part of Sc 3d lies far down, among the s bands, which pull its lower mark down to −6.8 eV, so that isn't given as a value.", "The remaining notes are on the crystal's structure and ground state.", "In r²SCAN+rVV10, a gap as narrow as this crystal's is often half the real one, or less."]}, "run_times": {"this_property": ["Our DFT code, r²SCAN+rVV10 single point with density of states (40 atoms, 63 k-points, 156-point k-mesh for the density of states): 4.6 min on 16 vCPUs (AMD EPYC)."]}}